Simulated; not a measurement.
{"material": "amorphous As₃₁Se₆₉", "family": "chalcogenide glasses", "design": {"Ge": 0, "As": 31, "Sb": 0, "Si": 0, "Ga": 0, "chalcogens": {"Se": 100}}, "nominal_atomic_percent": {"As": 31, "Se": 69.0}, "method": "One small cell of this glass, which a learned potential quenched from the melt. r²SCAN-D3 in the DFT code relaxed the atoms without spin, in a cell whose volume the potential had set, and HSE06 was run on the result. A gap lies between a cell's highest filled and lowest empty levels at Γ. The gap without tail states leaves about four orbitals per hundred atoms out of each band. The formation energy is from the elements' crystals, with no correction. The quench is many orders of magnitude faster than any real melt's, and the glass has no hydrogen or pores, so a deposited film may be denser or lighter. This composition may crystallise or unmix when it is really melted. In tests r²SCAN-D3 lowered the potential's resting cells by 20 to 75 meV/atom, so the potential's structures are approximate.", "check_against_measurements": "None of these values has been checked against measurements.", "atoms_in_the_cell": {"As": 24, "Se": 54}, "shows_crystalline_order": false, "formation_energy_ev_per_atom": 0.005, "r2scan_gap_ev": 1.004, "r2scan_gap_without_tail_states_ev": 1.528, "hse06_gap_ev": 1.504, "hse06_gap_without_tail_states_ev": 2.04, "relaxation": {"converged": true, "steps": 17, "energy_change_ev": -2.559, "largest_force_left_ev_per_angstrom": 0.056}, "structure_from_the_learned_potential": {"cubic_cell_side_angstrom": 13.354, "positions_angstrom": {"As": [[6.369, 6.011, 2.213], [4.086, 8.077, 0.332], [8.859, 2.773, 2.945], [13.152, 4.949, 1.126], [10.521, 0.176, 5.166], [6.594, 2.578, 0.272], [8.717, 10.924, 10.068], [5.502, 9.259, 3.518], [6.027, 12.085, 11.403], [8.514, 8.937, 6.257], [0.632, 1.512, 8.602], [11.594, 11.099, 7.468], [9.802, 0.586, 8.881], [0.213, 1.354, 0.273], [3.493, 3.531, 8.299], [8.715, 5.777, 4.672], [2.476, 3.394, 2.239], [12.189, 8.496, 2.586], [3.649, 1.074, 12.446], [5.94, 12.056, 5.527], [4.796, 1.769, 5.023], [10.504, 9.659, 12.691], [12.803, 7.124, 11.945], [13.036, 11.721, 2.353]], "Se": [[0.969, 9.704, 5.68], [3.492, 7.886, 3.462], [4.951, 8.696, 7.049], [11.576, 5.452, 10.681], [11.997, 12.84, 0.498], [3.322, 6.961, 7.197], [5.22, 0.687, 0.869], [6.454, 3.554, 2.558], [12.614, 12.819, 6.106], [10.529, 5.755, 6.313], [9.023, 12.758, 6.914], [2.814, 12.142, 12.602], [8.922, 8.079, 4.038], [4.551, 0.197, 6.835], [0.537, 9.658, 1.372], [1.459, 6.718, 10.627], [0.252, 9.792, 7.936], [7.009, 2.707, 7.877], [4.528, 8.674, 11.36], [8.788, 1.736, 0.76], [9.918, 4.925, 2.719], [1.121, 12.361, 10.989], [11.869, 2.921, 0.942], [2.315, 8.917, 10.634], [1.229, 2.017, 6.273], [8.491, 9.011, 11.521], [5.921, 9.419, 1.132], [2.213, 13.05, 9.017], [0.08, 7.743, 4.881], [2.065, 4.216, 6.483], [4.205, 5.745, 8.974], [10.552, 2.551, 5.73], [5.157, 5.911, 0.165], [8.535, 3.528, 10.901], [0.737, 4.673, 3.338], [10.54, 7.664, 0.669], [9.652, 5.265, 12.036], [10.332, 7.804, 7.409], [6.721, 0.577, 4.236], [1.687, 3.262, 9.894], [11.085, 10.533, 3.163], [4.602, 5.869, 3.879], [4.293, 11.297, 3.915], [11.626, 12.449, 9.494], [7.812, 4.632, 8.964], [6.464, 11.105, 9.23], [1.822, 4.19, 0.046], [12.091, 9.163, 10.888], [8.356, 12.632, 11.786], [11.037, 2.554, 8.023], [5.27, 0.897, 10.66], [6.884, 7.344, 7.055], [5.978, 3.688, 6.01], [1.445, 1.207, 2.358]]}}, "structure_relaxed_by_dft": {"cubic_cell_side_angstrom": 13.354, "positions_angstrom": {"As": [[6.385, 6.161, 1.977], [4.09, 7.99, 0.107], [8.706, 2.736, 2.672], [12.815, 4.548, 0.977], [10.391, 0.292, 4.911], [6.256, 2.513, 0.142], [8.399, 10.711, 9.783], [4.962, 9.199, 3.618], [6.213, 12.24, 11.628], [8.632, 9.128, 5.776], [0.667, 1.999, 9.066], [11.64, 11.289, 7.271], [9.699, 0.79, 8.666], [0.454, 0.991, 0.823], [3.782, 3.637, 8.306], [8.795, 5.774, 4.352], [2.128, 3.481, 2.811], [12.483, 8.03, 3.23], [3.395, 1.128, 12.391], [5.661, 12.0, 5.117], [5.048, 1.929, 4.945], [10.232, 9.459, 12.453], [13.063, 7.274, 11.875], [0.094, 11.288, 2.986]], "Se": [[1.313, 9.719, 5.805], [3.217, 7.608, 3.338], [4.88, 8.942, 7.341], [12.149, 5.149, 11.099], [12.508, 12.312, 1.002], [3.456, 7.093, 7.138], [4.565, 1.095, 1.139], [6.422, 3.585, 2.6], [12.522, 13.002, 5.801], [10.851, 6.056, 5.586], [8.891, 13.016, 6.727], [2.855, 12.162, 12.456], [8.761, 8.099, 3.634], [4.596, 0.208, 6.596], [0.878, 9.193, 1.984], [1.411, 7.135, 10.121], [0.414, 10.311, 7.867], [7.157, 2.451, 8.099], [4.664, 8.705, 11.248], [8.42, 1.496, 0.61], [9.779, 4.929, 2.318], [0.952, 12.464, 11.049], [11.814, 2.346, 0.776], [2.422, 9.191, 10.681], [1.226, 2.186, 6.66], [8.179, 8.8, 11.229], [5.994, 8.883, 1.352], [2.008, 13.345, 9.131], [0.304, 7.652, 5.361], [2.367, 4.234, 6.459], [4.686, 5.803, 8.779], [10.422, 2.612, 5.453], [5.013, 5.74, 0.063], [8.652, 3.516, 11.171], [0.082, 4.641, 3.357], [10.524, 7.575, 0.432], [9.928, 5.394, 12.046], [10.061, 7.619, 7.123], [6.618, 0.448, 3.832], [1.994, 3.738, 9.972], [11.397, 10.164, 3.606], [4.904, 6.054, 3.926], [3.887, 11.34, 3.582], [11.477, 12.495, 9.354], [7.318, 4.44, 9.44], [6.121, 11.47, 9.361], [1.759, 3.963, 0.458], [11.892, 9.028, 10.725], [8.607, 12.49, 11.47], [11.079, 2.531, 7.68], [5.597, 1.205, 11.169], [7.073, 7.982, 7.239], [6.601, 3.466, 6.047], [1.286, 1.19, 3.079]]}}, "run_times": ["a learned potential's quench at 0.5 K/ps in LAMMPS, 4 melts to a run, 4 runs (400 atoms): 4,259 to 4,380 s each on 4 vCPUs (Intel Xeon).", "a learned potential's quench of 6 small cells in LAMMPS (78 atoms): 221 s on 4 vCPUs (AMD EPYC).", "r²SCAN-D3 relaxation, 6 runs (77 to 83 atoms): 94 to 315 s each on 16 vCPUs (AMD EPYC, Intel Xeon).", "r²SCAN-D3 single point, 6 runs (77 to 83 atoms): 9 to 19 s each on 16 vCPUs (AMD EPYC, Intel Xeon).", "HSE06 single point, 6 runs (77 to 83 atoms): 28 to 68 s each on 16 vCPUs (AMD EPYC, Intel Xeon)."]}